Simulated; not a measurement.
{"material": "Im-3m W(110) on Pnma SnSe(100)", "family": "metals on semiconductors and insulators", "design": {"substrate": "SnSe", "film": "W", "fit": 1}, "method": "One abrupt interface between two stoichiometric slabs in vacuum, at 0 K, with the film strained to the substrate. Indices are on the axes of each space group's standard setting. Each crystal was relaxed beforehand in r²SCAN+rVV10 in VASP. The learned potential PET-MAD ranked its faces and endings, and with D3 chose the arrangement, and but for magnetic metals and some other magnets set the film's thinning and inner displacements and each slab's far face, which DFT holds as they are. r²SCAN+rVV10 in our DFT code (PAW, 480 eV, dipole correction) relaxed up to 6 Å on each side of the interface, and the same atoms of each slab alone, for up to three pairs of endings. The values are those of the pair with the highest work of separation less the cost of its two cuts, which is the potential's less what the bare slabs gain in DFT. Band edges are those of the unstrained bulk crystals in HSE06, plus any spin–orbit shift from r²SCAN in VASP, lined up by the atoms' potentials in each slab's middle, and followed to the interface along any field there.", "check_against_measurements": {"summary": "The barriers were compared with published measurements on 249 pairs, whatever face was measured and with a pair's two barriers related by its measured gap, and were 0.45 eV off for electrons and 0.53 for holes (root mean square), with the largest misses on wide gaps. Their differences between two substrates under one metal beat predicting none, though for electrons only narrowly without the gaps of over 5 eV, but those between two metals on one substrate didn't: they were 0.44 eV off against 0.38, though 70% of those measured at 0.2 eV or more had the right sign. The works were compared with those of 62 pairs, mostly from liquid drops on ceramics or glass and then raised by 28% (the median by which the solid metals' calculated surface energies exceed their liquids' measured surface tensions), and were 0.76 J/m² too high on average, most of all on nitrides, SiC and diamond, and their differences were worse than predicting none (1.04 against 0.54 J/m²). The dipole is unchecked. Where two metals' barriers were calculated to differ by 0.65 eV or more, the measured difference was typically a third of that, so a ranking of metals is the calculation's, and may not hold in real contacts. The 25 electron barriers that were calculated at 0.6 eV or less, with 1.5 eV or more for holes, were 0.5 eV too low on average. About a fifth of the library was added after this comparison: most of its magnets, ordered alloys and semimetals, every crystal of over 24 atoms, and those with Pr, Nd or a noble gas. Eleven electron barriers with those metals, seven of them Cr's, were then 0.77 eV off, or 0.43 without Cr on BN, which was 2.2 eV too low. Three more were stopped unfinished.", "properties": {"electron barrier": {"bar": "missed, with an error in a change of substrate of 0.63 eV, against a bar of 0.40 and 1.31 for predicting no change", "least_change_taken_as_resolved": "0.65 eV"}, "hole barrier": {"bar": "missed, with an error in a change of substrate of 0.80 eV, against a bar of 0.40 and 1.71 for predicting no change", "least_change_taken_as_resolved": "0.8 eV"}}, "failed": {"a barrier's change between two metals on one substrate": "an error of 0.44 eV, against a bar of 0.40 and 0.38 for predicting no change", "work of separation": "an error in a change of 1.04 J/m², against a bar of 0.45 and 0.54 for predicting no change"}}, "warnings": ["Nothing tests how far the two crystals would react in time, or whether this interface could be grown. Other faces, endings or oxygen contents can give very different values."], "caution": "Some of these results are doubtful; see the notes after them.", "substrate": {"formula": "SnSe", "space_group": "Pnma", "lattice_lengths_A": [11.486, 4.112, 4.608], "face": "(100)", "cells_in_the_ending": 1, "outer_planes_before_relaxing": "Sn, Se at 0.3 Å, Se at 2.7 Å", "on_the_relaxed_bare_face": "each element's outermost atom lies at a depth of 0.0 Å for Sn and 0.3 Å for Se", "hse06_gap_eV": 0.98, "r2scan_rvv10_gap_without_spin_orbit_coupling_eV": 0.84, "spin_orbit_coupling_included": true, "bare_ionisation_energy_eV": 4.73, "bare_electron_affinity_eV": 3.75}, "film": {"formula": "W", "space_group": "Im-3m", "lattice_lengths_A": [3.159, 3.159, 3.159], "face": "(110)", "cells_in_the_ending": 1, "outer_planes_before_relaxing": "W, W at 2.2 Å", "note": "The lattice lengths are the unstrained crystal's, and the bare levels the strained film's.", "bare_work_function_eV": 4.93}, "fit": "8 cells of W(110) on 3 of SnSe(100), with [1-10] along [001], in 56.8 Å² and 96 atoms; the film is strained by +3.1% and −2.4% in the plane and −0.1% along its normal", "values": {"electron_barrier_eV": 0.62, "hole_barrier_eV": 0.37, "work_of_separation_J_per_m2": 2.17, "shortest_distance_across_A": 2.55, "interface_dipole_eV": 0.57}, "standard_errors": {}, "definitions": {"electron_barrier_eV": "The substrate's conduction edge less the Fermi level.", "hole_barrier_eV": "The Fermi level less the substrate's valence edge.", "work_of_separation_J_per_m2": "The energy to part the interface into two relaxed slabs, with the film still strained.", "shortest_distance_across_A": "The shortest distance between an atom of the substrate and one of the film.", "interface_dipole_eV": "How far joining raises the film's levels against the substrate's, from where a common vacuum level puts them."}, "search": ["the learned potential PET-MAD, with D3's dispersion, relaxed 32 placings, and has a work of separation of 2.19 J/m² for this one", "SnSe ends, before relaxing and in one cell of its face, in Sn, Se at 0.3 Å, Se at 2.7 Å"], "other_endings": [], "bonding": "shortest distance across 2.55 Å (W–Se, the film's atom first); contacts within 1.17 times their covalent radii and 0.7 Å of both atoms' shortest: W–Se 15.8 per nm² at 2.55–2.73 Å, W–Sn 15.8 per nm² at 2.88–3.25 Å", "structure": {"cell_A": [[0.0, 4.608, 0.0], [-12.337, 0.0, 0.0], [0.0, 0.0, 48.0]], "symbols": "Sn Se Se Sn Sn Se Se Sn Sn Se Se Sn Sn Se Se Sn Sn Se Se Sn Sn Se Se Sn Sn Se Se Sn Sn Se Se Sn Sn Se Se Sn Sn Se Se Sn Sn Se Se Sn Sn Se Se Sn W W W W W W W W W W W W W W W W W W W W W W W W W W W W W W W W W W W W W W W W W W W W W W W W", "substrate_atoms": 48, "positions_from_the_learned_potential_A": [[-5.16, 4.13, 7.05], [-7.21, 2.27, 7.35], [-5.16, 4.58, 9.75], [-7.21, 1.81, 10.05], [-5.14, 2.87, 12.81], [-7.2, 0.09, 13.15], [-5.14, 2.39, 15.54], [-7.2, 0.56, 15.87], [-5.14, 4.04, 18.56], [-7.2, 2.22, 18.89], [-5.14, 4.52, 21.28], [-7.2, 1.74, 21.62], [-5.13, 3.28, 24.0], [-7.22, 0.32, 24.55], [-3.46, 1.34, 27.87], [-5.17, 3.65, 27.28], [-1.04, 4.13, 7.05], [-3.1, 2.27, 7.35], [-1.05, 4.58, 9.75], [-3.1, 1.81, 10.05], [-1.03, 2.87, 12.81], [-3.08, 0.09, 13.15], [-1.03, 2.39, 15.54], [-3.08, 0.56, 15.87], [-1.03, 4.04, 18.56], [-3.08, 2.22, 18.89], [-1.03, 4.52, 21.28], [-3.08, 1.74, 21.62], [-1.0, 3.18, 24.27], [-3.04, 0.31, 24.57], [-11.34, 0.7, 27.86], [-0.95, 3.02, 27.45], [-9.27, 4.13, 7.05], [-11.32, 2.27, 7.35], [-9.27, 4.58, 9.75], [-11.33, 1.81, 10.05], [-9.25, 2.87, 12.81], [-11.31, 0.09, 13.15], [-9.25, 2.39, 15.54], [-11.31, 0.56, 15.87], [-9.25, 4.04, 18.56], [-11.31, 2.22, 18.89], [-9.25, 4.52, 21.28], [-11.31, 1.74, 21.62], [-9.27, 3.19, 24.29], [-11.31, 0.33, 24.53], [-6.89, 1.33, 27.87], [-9.36, 3.06, 27.46], [-0.55, 2.17, 40.95], [-11.35, 2.17, 38.8], [-0.56, 2.18, 36.58], [-11.35, 2.18, 34.35], [-0.55, 2.18, 32.12], [-11.34, 2.2, 29.92], [-2.09, 4.48, 40.95], [-0.55, 4.48, 38.8], [-2.1, 4.48, 36.58], [-0.56, 4.48, 34.34], [-2.1, 4.48, 32.12], [-0.53, 4.46, 29.89], [-3.63, 2.17, 40.95], [-2.1, 2.17, 38.8], [-3.64, 2.18, 36.58], [-2.1, 2.18, 34.34], [-3.64, 2.16, 32.12], [-2.1, 2.21, 29.92], [-5.18, 4.48, 40.95], [-3.64, 4.48, 38.8], [-5.18, 4.48, 36.58], [-3.64, 4.47, 34.35], [-5.18, 4.47, 32.1], [-3.63, 4.46, 29.94], [-6.72, 2.17, 40.95], [-5.18, 2.17, 38.8], [-6.72, 2.18, 36.58], [-5.18, 2.17, 34.34], [-6.72, 2.16, 32.12], [-5.17, 2.24, 29.79], [-8.26, 4.48, 40.95], [-6.72, 4.48, 38.8], [-8.27, 4.48, 36.58], [-6.72, 4.47, 34.35], [-8.26, 4.48, 32.13], [-6.73, 4.46, 29.94], [-9.8, 2.17, 40.95], [-8.26, 2.17, 38.8], [-9.81, 2.18, 36.58], [-8.26, 2.18, 34.35], [-9.81, 2.18, 32.13], [-8.24, 2.2, 29.93], [-11.34, 4.48, 40.95], [-9.81, 4.48, 38.8], [-11.35, 4.48, 36.58], [-9.81, 4.48, 34.35], [-11.35, 4.49, 32.12], [-9.82, 4.46, 29.9]], "relaxed_positions_A": [[-5.16, 4.13, 7.05], [-7.21, 2.27, 7.35], [-5.16, 4.58, 9.75], [-7.21, 1.81, 10.05], [-5.14, 2.87, 12.81], [-7.2, 0.09, 13.15], [-5.14, 2.39, 15.54], [-7.2, 0.56, 15.87], [-5.14, 4.04, 18.56], [-7.2, 2.22, 18.89], [-5.14, 4.52, 21.28], [-7.2, 1.74, 21.62], [-5.14, 3.32, 24.11], [-7.25, 0.35, 24.57], [-3.42, 1.36, 27.87], [-5.17, 3.61, 27.28], [-1.04, 4.13, 7.05], [-3.1, 2.27, 7.35], [-1.05, 4.58, 9.75], [-3.1, 1.81, 10.05], [-1.03, 2.87, 12.81], [-3.08, 0.09, 13.15], [-1.03, 2.39, 15.54], [-3.08, 0.56, 15.87], [-1.03, 4.04, 18.56], [-3.08, 2.22, 18.89], [-1.03, 4.52, 21.28], [-3.08, 1.74, 21.62], [-1.01, 3.22, 24.13], [-3.03, 0.35, 24.58], [-11.34, 0.7, 27.84], [-0.92, 3.04, 27.43], [-9.27, 4.13, 7.05], [-11.32, 2.27, 7.35], [-9.27, 4.58, 9.75], [-11.33, 1.81, 10.05], [-9.25, 2.87, 12.81], [-11.31, 0.09, 13.15], [-9.25, 2.39, 15.54], [-11.31, 0.56, 15.87], [-9.25, 4.04, 18.56], [-11.31, 2.22, 18.89], [-9.25, 4.52, 21.28], [-11.31, 1.74, 21.62], [-9.28, 3.22, 24.13], [-11.31, 0.34, 24.48], [-6.92, 1.36, 27.87], [-9.41, 3.05, 27.43], [-0.54, 2.17, 40.94], [-11.34, 2.17, 38.79], [-0.55, 2.17, 36.57], [-11.34, 2.17, 34.33], [-0.54, 2.19, 32.11], [-11.34, 2.2, 29.91], [-2.08, 4.47, 40.94], [-0.54, 4.47, 38.79], [-2.09, 4.48, 36.57], [-0.54, 4.48, 34.33], [-2.09, 4.47, 32.11], [-0.53, 4.48, 29.9], [-3.62, 2.17, 40.94], [-2.08, 2.17, 38.79], [-3.63, 2.17, 36.57], [-2.09, 2.17, 34.33], [-3.63, 2.17, 32.1], [-2.1, 2.19, 29.93], [-5.16, 4.47, 40.94], [-3.63, 4.47, 38.79], [-5.17, 4.48, 36.57], [-3.63, 4.48, 34.33], [-5.17, 4.47, 32.08], [-3.63, 4.47, 29.92], [-6.71, 2.17, 40.94], [-5.17, 2.17, 38.79], [-6.71, 2.17, 36.57], [-5.17, 2.17, 34.33], [-6.71, 2.17, 32.1], [-5.17, 2.17, 29.81], [-8.25, 4.47, 40.94], [-6.71, 4.47, 38.79], [-8.26, 4.48, 36.57], [-6.72, 4.48, 34.33], [-8.25, 4.47, 32.11], [-6.71, 4.47, 29.92], [-9.79, 2.17, 40.94], [-8.25, 2.17, 38.79], [-9.8, 2.17, 36.57], [-8.26, 2.17, 34.33], [-9.81, 2.19, 32.11], [-8.24, 2.19, 29.93], [-11.33, 4.47, 40.94], [-9.8, 4.47, 38.79], [-11.34, 4.48, 36.57], [-9.8, 4.48, 34.33], [-11.34, 4.49, 32.1], [-9.81, 4.48, 29.9]], "largest_force_eV_per_A": 0.046}, "notes_on_the_results": {"known_limit": "Against measurements of liquid metals on crystals with a gap, this method's works of separation did worse than predicting no change. They are those of ideal, clean faces, and can be many times the measured ones, above all on diamond, SiC and nitrides. ", "warnings": ["The joined cell has rearranged, moving an atom of Se in SnSe by 4.3 Å, and another search could end elsewhere."]}, "run_times": ["structure search with the learned potential PET-MAD and D3 (96 atoms): 159 s on 16 vCPUs (AMD EPYC).", "r²SCAN+rVV10 potentials and edges of a bulk crystal in our DFT code (8 atoms): 18 s on 16 vCPUs (AMD EPYC).", "HSE06 band edges of a bulk crystal in our DFT code (8 atoms): 15 s on 16 vCPUs (AMD EPYC).", "r²SCAN+rVV10 relaxation of a slab in our DFT code, 3 runs (48 to 96 atoms): 70 to 455 s each on 16 vCPUs (AMD EPYC).", "r²SCAN+rVV10 single point of a slab in our DFT code (96 atoms): 200 s on 60 vCPUs (Intel Xeon).", "r²SCAN+rVV10 single point of a slab in our DFT code, 2 runs (48 atoms): 87 to 103 s each on 16 vCPUs (AMD EPYC)."]}